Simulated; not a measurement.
{"material": "I4/m Ba₂CaWO₆(101) on R-3m GeSb₂Te₄(0001)", "family": "junctions of semiconductors and insulators", "design": {"substrate": "GeSb2Te4", "film": "Ba2CaWO6", "fit": 1}, "method": "One abrupt interface between two stoichiometric slabs in vacuum, at 0 K, with the film strained to the substrate. Indices are on the axes of each space group's standard setting. Each crystal was relaxed beforehand in r²SCAN+rVV10 in VASP. The learned potential PET-MAD ranked its faces and endings, and with D3 chose the arrangement, and but for magnetic metals and some other magnets set the film's thinning and inner displacements and each slab's far face, which DFT holds as they are. r²SCAN+rVV10 in our DFT code (PAW, 480 eV, dipole correction) relaxed up to 6 Å on each side of the interface, and the same atoms of each slab alone, for up to three pairs of endings. The values are those of the pair with the highest work of separation less the cost of its two cuts, which is the potential's less what the bare slabs gain in DFT. Band edges are those of the unstrained bulk crystals in HSE06, plus any spin–orbit shift, lined up by the atoms' potentials in each slab's middle, and followed to the interface along any field there. The spin–orbit shifts of GeSb₂Te₄ are HSE06's own, on that build. They're how far the whole zone's edges move, against the mean potential, when the coupling is turned on. The spin–orbit shifts of Ba₂CaWO₆ are from r²SCAN in VASP.", "check_against_measurements": {"summary": "The valence offsets were compared with published measurements on 103 pairs, whatever face was measured, and the conduction offsets on 40, many of them derived from measured gaps. They were 0.91 and 0.93 eV off (root mean square). Half of the valence offsets were within 0.38 eV, but 19 missed by over 1 eV, and the worst by 3.9 eV. Sorted afterwards, those with a face that is said to be made neutral by a partly filled plane, or with a warning of a field, did no better than predicting no change, and those with a gap of over 6 eV were about 1.2 eV off. The work and the dipole are unchecked. About a fifth of the library was added after this comparison: most of its magnets, ordered alloys and semimetals, every crystal of over 24 atoms, and those with Pr, Nd or a noble gas.", "properties": {"valence offset": {"bar": "missed, with a mean error in a change of 0.92 eV, against a bar of 0.35 and 1.76 for predicting no change", "least_change_taken_as_resolved": "0.95 eV"}, "conduction offset": {"bar": "missed, with a mean error in a change of 0.70 eV, against a bar of 0.35 and 1.42 for predicting no change", "least_change_taken_as_resolved": "0.95 eV"}}}, "known_limit": "Our DFT code often warns that a k-mesh, which is shifted off Γ, lacks the crystal's symmetry. For 107 bulk crystals with that warning, the HSE06 gaps were within 0.1 eV of VASP's. Its effect on the slabs is untested.", "warnings": ["GeSb₂Te₄ is a small ordered cell, which stands for a crystal whose mixed atoms are usually disordered. Its gap and band edges may differ from a random one's by a few tenths of an eV.", "Nothing tests how far the two crystals would react in time, or whether this interface could be grown. Other faces, endings or oxygen contents can give very different values."], "caution": "Some of these results are doubtful; see the notes after them.", "substrate": {"formula": "GeSb2Te4", "space_group": "R-3m", "lattice_lengths_A": [4.26, 4.26, 41.25], "face": "(0001)", "cells_in_the_ending": 1, "outer_planes_before_relaxing": "Te, Sb at 1.7 Å", "on_the_relaxed_bare_face": "each element's outermost atom lies at a depth of 0.0 Å for Te, 1.7 Å for Sb and 5.4 Å for Ge", "hse06_gap_eV": 0.12, "r2scan_rvv10_gap_without_spin_orbit_coupling_eV": 0.31, "spin_orbit_coupling_included": true, "bare_ionisation_energy_eV": 4.57, "bare_electron_affinity_eV": 4.44}, "film": {"formula": "Ba2CaWO6", "space_group": "I4/m", "lattice_lengths_A": [5.925, 5.925, 8.382], "face": "(101)", "cells_in_the_ending": 2, "outer_planes_before_relaxing": "Ca, Ba₂O₆ at 1.3 Å, W₂ at 2.4 Å", "on_the_relaxed_bare_face": "each element's outermost atom lies at a depth of 0.0 Å for Ca, 0.8 Å for O, 1.2 Å for Ba and 2.2 Å for W", "note": "The lattice lengths are the unstrained crystal's, and the bare levels the strained film's.", "hse06_gap_eV": 4.25, "r2scan_rvv10_gap_without_spin_orbit_coupling_eV": 3.27, "spin_orbit_coupling_included": true, "bare_ionisation_energy_eV": 3.7, "bare_electron_affinity_eV": -0.54}, "fit": "4 cells of Ba₂CaWO₆(101) on 7 of GeSb₂Te₄(0001), with [010] along [41-50], in 110.0 Å² and 258 atoms; the film is strained by −4.9% and −4.9% in the plane and +4.8% along its normal", "values": {"valence_offset_eV": -0.35, "conduction_offset_eV": 3.77, "work_of_separation_J_per_m2": 0.4, "shortest_distance_across_A": 3.13, "interface_dipole_eV": -1.22, "alignment": "straddling (type I), with the lower conduction edge in GeSb₂Te₄ and the higher valence edge in GeSb₂Te₄"}, "standard_errors": {"valence_offset_eV": 0.2, "conduction_offset_eV": 0.2, "interface_dipole_eV": 0.2}, "definitions": {"valence_offset_eV": "The film's valence edge less the substrate's.", "conduction_offset_eV": "The film's conduction edge less the substrate's.", "work_of_separation_J_per_m2": "The energy to part the interface into two relaxed slabs, with the film still strained.", "shortest_distance_across_A": "The shortest distance between an atom of the substrate and one of the film.", "interface_dipole_eV": "How far joining raises the film's levels against the substrate's, from where a common vacuum level puts them.", "standard_errors": "Rough allowances for tied endings, a field in a slab, charge in r²SCAN's bands or a semimetal's gap on the k-mesh. They aren't statistical, and leave out the method's own error."}, "search": ["the learned potential PET-MAD, with D3's dispersion, relaxed 32 placings, and has a work of separation of 0.61 J/m² for this one", "GeSb₂Te₄ ends, before relaxing and in one cell of its face, in Te, Sb at 1.7 Å", "Ba₂CaWO₆(101) is made neutral by a partly filled outer plane, and ends, before relaxing and in 2 cells of its face, in Ca, Ba₂O₆ at 1.3 Å, W₂ at 2.4 Å"], "other_endings": [], "bonding": "shortest distance across 3.13 Å (Ca–Te, the film's atom first); contacts within 1.17 times their covalent radii and 0.7 Å of both atoms' shortest: Ca–Te 3.6 per nm² at 3.13–3.41 Å, Ba–Te 0.9 per nm² at 3.73 Å", "structure": {"cell_A": [[-2.13, 11.067, 0.0], [-8.52, -7.378, 0.0], [0.0, 0.0, 60.48]], "symbols": "Te Sb Te Ge Te Sb Te Te Sb Te Ge Te Sb Te Te Sb Te Ge Te Sb Te Te Sb Te Ge Te Sb Te Te Sb Te Ge Te Sb Te Te Sb Te Ge Te Sb Te Te Sb Te Ge Te Sb Te Te Sb Te Ge Te Sb Te Te Sb Te Ge Te Sb Te Te Sb Te Ge Te Sb Te Te Sb Te Ge Te Sb Te Te Sb Te Ge Te Sb Te Te Sb Te Ge Te Sb Te Te Sb Te Ge Te Sb Te Ca Ba Ba O O O O O O W W O O O O O O Ba Ba Ca Ca Ba Ba O O O O O O W W O O O O O O Ba Ba Ca Ca Ba Ba O O O O O O W W O O O O O O Ba Ba Ca Ca Ba Ba O O O O O O W W O O O O O O Ba Ba Ca Ca Ba Ba O O O O O O W W O O O O O O Ba Ba Ca Ca Ba Ba O O O O O O W W O O O O O O Ba Ba Ca Ca Ba Ba O O O O O O W W O O O O O O Ba Ba Ca Ca Ba Ba O O O O O O W W O O O O O O Ba Ba Ca", "substrate_atoms": 98, "positions_from_the_learned_potential_A": [[-6.39, -1.23, 6.84], [-4.25, -2.46, 8.54], [-6.39, -3.69, 10.55], [-6.39, -1.23, 12.21], [-4.26, -2.46, 13.9], [-4.26, -0.0, 15.9], [-6.39, -1.23, 17.6], [-4.26, -2.46, 20.56], [-6.39, -3.69, 22.26], [-6.39, -1.23, 24.27], [-4.26, -2.46, 25.96], [-4.26, 0.01, 27.62], [-6.38, -1.21, 29.68], [-4.36, -2.48, 31.39], [-8.52, 2.46, 6.84], [-6.38, 1.23, 8.54], [-8.52, 0.0, 10.55], [-8.52, 2.46, 12.21], [-6.39, 1.23, 13.9], [-6.39, 3.69, 15.9], [-8.52, 2.46, 17.6], [-6.39, 1.23, 20.56], [-8.52, 0.0, 22.26], [-8.52, 2.46, 24.27], [-6.39, 1.23, 25.96], [-6.41, 3.71, 27.66], [-8.48, 2.32, 29.59], [-6.4, 1.22, 31.42], [-4.26, 2.46, 6.84], [-2.12, 1.23, 8.54], [-4.26, 0.0, 10.55], [-4.26, 2.46, 12.21], [-2.13, 1.23, 13.9], [-2.13, 3.69, 15.9], [-4.26, 2.46, 17.6], [-2.13, 1.23, 20.56], [-4.26, 0.0, 22.26], [-4.26, 2.46, 24.27], [-2.13, 1.23, 25.96], [-2.13, 3.7, 27.65], [-4.34, 2.49, 29.69], [-2.11, 1.35, 31.23], [-6.39, 6.15, 6.84], [-4.25, 4.92, 8.54], [-6.39, 3.69, 10.55], [-6.39, 6.15, 12.21], [-4.26, 4.92, 13.9], [-4.26, 7.38, 15.9], [-6.39, 6.15, 17.6], [-4.26, 4.92, 20.56], [-6.39, 3.69, 22.26], [-6.39, 6.15, 24.27], [-4.26, 4.92, 25.96], [-4.24, 7.39, 27.65], [-6.34, 6.09, 29.65], [-4.28, 4.92, 31.42], [-8.52, -4.92, 6.84], [-8.51, 4.92, 8.54], [-8.52, -7.38, 10.55], [-8.52, -4.92, 12.21], [-8.52, 4.92, 13.9], [-6.39, -3.69, 15.9], [-8.52, -4.92, 17.6], [-8.52, 4.92, 20.56], [-10.65, 3.69, 22.26], [-8.52, -4.92, 24.27], [-8.52, 4.92, 25.96], [-6.38, -3.67, 27.62], [-8.46, -4.82, 29.54], [-8.47, 4.81, 31.21], [-2.13, 6.15, 6.84], [-8.51, -2.46, 8.54], [-2.13, 3.69, 10.55], [-2.13, 6.15, 12.21], [-8.52, -2.46, 13.9], [-8.52, -0.0, 15.9], [-2.13, 6.15, 17.6], [-8.52, -2.46, 20.56], [-2.13, 3.69, 22.26], [-2.13, 6.15, 24.27], [-8.52, -2.46, 25.96], [-8.54, -0.02, 27.63], [-2.22, 6.14, 29.64], [-8.53, -2.43, 31.34], [-2.13, -1.23, 6.84], [-2.12, 8.61, 8.54], [-4.26, 7.38, 10.55], [-2.13, -1.23, 12.21], [-2.13, 8.61, 13.9], [-0.0, -0.0, 15.9], [-2.13, -1.23, 17.6], [-2.13, 8.61, 20.56], [-4.26, 7.38, 22.26], [-2.13, -1.23, 24.27], [-2.13, 8.61, 25.96], [-2.15, 11.04, 27.66], [-2.13, -1.19, 29.55], [-2.16, 8.63, 31.3], [-5.72, -1.33, 53.64], [-2.47, -0.79, 52.22], [-7.97, 1.25, 52.39], [-0.36, 1.02, 52.49], [-5.72, 2.89, 52.42], [-3.16, 2.03, 52.49], [-4.18, 7.58, 52.22], [-1.97, 9.45, 52.2], [-5.15, 0.24, 52.42], [-5.73, 7.27, 51.26], [-4.72, 1.81, 51.35], [-3.21, -2.24, 50.15], [-4.17, 3.28, 50.26], [-0.92, -0.3, 50.13], [-6.21, 1.47, 50.19], [-4.77, 6.21, 49.98], [-3.67, 0.66, 50.15], [-5.75, -1.3, 49.99], [-2.57, 7.93, 50.03], [-2.57, -0.68, 48.72], [-7.88, 1.14, 48.72], [-5.76, 7.29, 47.42], [-4.69, 1.75, 47.42], [-3.58, 9.01, 47.36], [-2.51, 3.48, 47.36], [-4.24, -1.04, 47.31], [-9.57, 0.81, 47.31], [-3.03, 6.4, 47.25], [-1.97, 0.87, 47.25], [-2.56, 7.91, 46.18], [-5.76, -1.31, 46.18], [-2.09, 9.41, 45.12], [-5.28, 0.19, 45.12], [-4.08, 7.63, 45.06], [-3.01, 2.1, 45.06], [-1.55, 6.8, 45.01], [-4.74, -2.42, 45.01], [-2.56, -0.69, 44.95], [-7.89, 1.15, 44.95], [-5.76, 7.29, 43.65], [-4.69, 1.76, 43.65], [-2.56, 7.9, 42.34], [-5.76, -1.32, 42.34], [-8.91, 2.25, 42.29], [-3.58, 0.4, 42.29], [-1.05, -0.42, 42.23], [-6.38, 1.42, 42.23], [-4.1, 3.33, 42.18], [-3.03, -2.2, 42.18], [-7.89, 1.14, 41.11], [-2.56, -0.7, 41.11], [-3.15, 6.34, 40.05], [-2.09, 0.81, 40.05], [-9.4, 0.87, 39.99], [-4.08, -0.98, 39.99], [-6.87, 0.04, 39.94], [-3.68, 9.26, 39.94], [-5.76, 7.3, 39.88], [-4.7, 1.77, 39.88], [-2.57, 7.91, 38.55], [-5.75, -1.33, 38.56], [-7.89, 1.14, 37.2], [-2.56, -0.72, 37.24], [-5.65, 2.84, 37.3], [-0.36, 0.98, 37.23], [-4.26, 7.52, 37.18], [-3.14, 1.96, 37.16], [-5.14, 0.23, 37.15], [-2.02, 9.44, 37.01], [-4.71, 1.76, 36.0], [-5.74, 7.24, 35.96], [-4.21, 3.25, 35.05], [-3.08, -2.27, 34.97], [-6.27, 1.48, 35.06], [-0.93, -0.31, 34.87], [-3.71, 0.58, 34.86], [-4.73, 6.12, 34.92], [-2.49, 7.79, 34.89], [-5.86, -1.23, 35.03], [-2.58, -0.73, 33.59], [-1.46, 2.36, 53.64], [-6.73, -4.48, 52.22], [-3.71, 4.94, 52.39], [-4.62, -2.67, 52.49], [-1.46, 6.58, 52.42], [-7.42, -1.66, 52.49], [-8.44, 3.89, 52.22], [-6.23, 5.77, 52.2], [-0.89, 3.93, 52.42], [-9.98, 3.58, 51.26], [-8.98, -1.88, 51.35], [-7.47, -5.93, 50.15], [-8.43, -0.41, 50.26], [-5.18, -3.99, 50.13], [-1.95, 5.16, 50.19], [-9.03, 2.52, 49.98], [-7.93, -3.03, 50.15], [-1.49, 2.39, 49.99], [-6.83, 4.24, 50.03], [-6.83, -4.37, 48.72], [-3.62, 4.83, 48.72], [-10.02, 3.6, 47.42], [-8.95, -1.94, 47.42], [-7.84, 5.32, 47.36], [-6.77, -0.21, 47.36], [-8.5, -4.73, 47.31], [-5.31, 4.5, 47.31], [-7.29, 2.71, 47.25], [-6.23, -2.82, 47.25], [-6.82, 4.22, 46.18], [-1.5, 2.37, 46.18], [-6.35, 5.72, 45.12], [-1.02, 3.88, 45.12], [-8.34, 3.94, 45.06], [-7.27, -1.59, 45.06], [-5.81, 3.11, 45.01], [-0.48, 1.27, 45.01], [-6.82, -4.38, 44.95], [-3.63, 4.84, 44.95], [-10.02, 3.6, 43.65], [-8.95, -1.93, 43.65], [-6.82, 4.21, 42.34], [-1.5, 2.37, 42.34], [-4.65, 5.93, 42.29], [-7.84, -3.29, 42.29], [-5.31, -4.11, 42.23], [-2.12, 5.11, 42.23], [-8.36, -0.36, 42.18], [-7.29, -5.89, 42.18], [-3.63, 4.83, 41.11], [-6.82, -4.39, 41.11], [-7.41, 2.65, 40.05], [-6.35, -2.88, 40.05], [-5.14, 4.56, 39.99], [-8.34, -4.67, 39.99], [-2.61, 3.73, 39.94], [-7.94, 5.57, 39.94], [-10.02, 3.61, 39.88], [-8.96, -1.92, 39.88], [-6.83, 4.21, 38.55], [-1.49, 2.35, 38.56], [-3.63, 4.81, 37.2], [-6.83, -4.41, 37.25], [-1.42, 6.51, 37.34], [-4.63, -2.68, 37.19], [-8.51, 3.84, 37.14], [-7.42, -1.71, 37.21], [-0.88, 3.9, 37.15], [-6.3, 5.76, 37.06], [-8.98, -1.92, 36.04], [-10.0, 3.57, 35.93], [-8.47, -0.42, 35.09], [-7.4, -5.91, 34.96], [-1.99, 5.16, 35.06], [-5.17, -4.01, 34.87], [-7.93, -3.07, 34.91], [-8.99, 2.48, 34.87], [-6.75, 4.11, 34.85], [-1.59, 2.45, 35.01], [-6.84, -4.33, 33.61]], "relaxed_positions_A": [[-6.39, -1.23, 6.84], [-4.25, -2.46, 8.54], [-6.39, -3.69, 10.55], [-6.39, -1.23, 12.21], [-4.26, -2.46, 13.9], [-4.26, 0.0, 15.9], [-6.39, -1.23, 17.6], [-4.26, -2.46, 20.56], [-6.39, -3.69, 22.26], [-6.39, -1.23, 24.27], [-4.26, -2.46, 25.96], [-4.27, 0.01, 27.64], [-6.38, -1.2, 29.72], [-4.33, -2.51, 31.39], [-8.52, 2.46, 6.84], [-6.38, 1.23, 8.54], [-8.52, 0.0, 10.55], [-8.52, 2.46, 12.21], [-6.39, 1.23, 13.9], [-6.39, 3.69, 15.9], [-8.52, 2.46, 17.6], [-6.39, 1.23, 20.56], [-8.52, 0.0, 22.26], [-8.52, 2.46, 24.27], [-6.39, 1.23, 25.96], [-6.4, 3.69, 27.65], [-8.48, 2.33, 29.58], [-6.4, 1.22, 31.48], [-4.26, 2.46, 6.84], [-2.12, 1.23, 8.54], [-4.26, 0.0, 10.55], [-4.26, 2.46, 12.21], [-2.13, 1.23, 13.9], [-2.13, 3.69, 15.9], [-4.26, 2.46, 17.6], [-2.13, 1.23, 20.56], [-4.26, 0.0, 22.26], [-4.26, 2.46, 24.27], [-2.13, 1.23, 25.96], [-2.14, 3.69, 27.65], [-4.34, 2.51, 29.75], [-2.09, 1.35, 31.24], [-6.39, 6.15, 6.84], [-4.25, 4.92, 8.54], [-6.39, 3.69, 10.55], [-6.39, 6.15, 12.21], [-4.26, 4.92, 13.9], [-4.26, 7.38, 15.9], [-6.39, 6.15, 17.6], [-4.26, 4.92, 20.56], [-6.39, 3.69, 22.26], [-6.39, 6.15, 24.27], [-4.26, 4.92, 25.96], [-4.25, 7.38, 27.65], [-6.35, 6.08, 29.68], [-4.27, 4.92, 31.51], [-8.52, -4.92, 6.84], [-8.51, 4.92, 8.54], [-8.52, -7.38, 10.55], [-8.52, -4.92, 12.21], [-8.52, 4.92, 13.9], [-6.39, -3.69, 15.9], [-8.52, -4.92, 17.6], [-8.52, 4.92, 20.56], [-10.65, 3.69, 22.26], [-8.52, -4.92, 24.27], [-8.52, 4.92, 25.96], [-6.36, -3.68, 27.64], [-8.48, -4.8, 29.54], [-8.48, 4.78, 31.22], [-2.13, 6.15, 6.84], [-8.51, -2.46, 8.54], [-2.13, 3.69, 10.55], [-2.13, 6.15, 12.21], [-8.52, -2.46, 13.9], [-8.52, 0.0, 15.9], [-2.13, 6.15, 17.6], [-8.52, -2.46, 20.56], [-2.13, 3.69, 22.26], [-2.13, 6.15, 24.27], [-8.52, -2.46, 25.96], [-8.54, -0.04, 27.63], [-2.23, 6.14, 29.68], [-8.53, -2.43, 31.38], [-2.13, -1.23, 6.84], [-2.12, 8.61, 8.54], [-4.26, 7.38, 10.55], [-2.13, -1.23, 12.21], [-2.13, 8.61, 13.9], [0.0, 0.0, 15.9], [-2.13, -1.23, 17.6], [-2.13, 8.61, 20.56], [-4.26, 7.38, 22.26], [-2.13, -1.23, 24.27], [-2.13, 8.61, 25.96], [-2.14, 11.05, 27.66], [-2.13, -1.19, 29.55], [-2.15, 8.64, 31.31], [-5.72, -1.34, 53.61], [-2.47, -0.8, 52.19], [-7.96, 1.25, 52.36], [-0.35, 1.02, 52.46], [-5.72, 2.88, 52.4], [-3.16, 2.02, 52.47], [-4.18, 7.58, 52.19], [-1.97, 9.45, 52.17], [-5.15, 0.24, 52.39], [-5.72, 7.27, 51.24], [-4.72, 1.81, 51.32], [-3.2, -2.24, 50.13], [-4.17, 3.28, 50.24], [-0.91, -0.3, 50.1], [-6.21, 1.47, 50.17], [-4.77, 6.21, 49.96], [-3.67, 0.66, 50.12], [-5.75, -1.31, 49.96], [-2.56, 7.92, 50.01], [-2.57, -0.69, 48.69], [-7.88, 1.14, 48.69], [-5.75, 7.28, 47.39], [-4.69, 1.75, 47.39], [-3.58, 9.0, 47.33], [-2.51, 3.47, 47.33], [-4.24, -1.04, 47.28], [-9.57, 0.8, 47.28], [-3.03, 6.4, 47.23], [-1.97, 0.87, 47.23], [-2.56, 7.9, 46.16], [-5.75, -1.32, 46.16], [-2.08, 9.41, 45.09], [-5.28, 0.19, 45.09], [-4.08, 7.63, 45.04], [-3.01, 2.09, 45.04], [-1.54, 6.8, 44.99], [-4.74, -2.42, 44.99], [-2.56, -0.7, 44.93], [-7.89, 1.15, 44.93], [-5.76, 7.29, 43.62], [-4.69, 1.76, 43.62], [-2.56, 7.9, 42.32], [-5.75, -1.33, 42.32], [-8.9, 2.24, 42.26], [-3.58, 0.4, 42.26], [-1.05, -0.43, 42.21], [-6.37, 1.42, 42.21], [-4.1, 3.32, 42.16], [-3.03, -2.21, 42.16], [-7.89, 1.14, 41.09], [-2.56, -0.7, 41.09], [-3.15, 6.33, 40.02], [-2.08, 0.8, 40.02], [-9.4, 0.86, 39.97], [-4.08, -0.98, 39.97], [-6.87, 0.03, 39.91], [-3.68, 9.26, 39.91], [-5.76, 7.3, 39.85], [-4.69, 1.76, 39.85], [-2.57, 7.91, 38.56], [-5.75, -1.33, 38.55], [-7.88, 1.12, 37.24], [-2.56, -0.72, 37.28], [-5.66, 2.85, 37.25], [-0.36, 1.01, 37.16], [-4.25, 7.51, 37.14], [-3.15, 1.96, 37.12], [-5.14, 0.23, 37.11], [-2.02, 9.46, 37.01], [-4.72, 1.77, 35.96], [-5.72, 7.23, 35.94], [-4.2, 3.27, 35.02], [-3.08, -2.26, 34.95], [-6.27, 1.48, 35.01], [-0.91, -0.31, 34.83], [-3.71, 0.6, 34.79], [-4.74, 6.14, 34.85], [-2.49, 7.8, 34.92], [-5.84, -1.24, 35.03], [-2.57, -0.73, 33.62], [-1.46, 2.35, 53.61], [-6.73, -4.49, 52.19], [-3.7, 4.94, 52.36], [-4.61, -2.67, 52.46], [-1.46, 6.57, 52.4], [-7.42, -1.67, 52.47], [-8.44, 3.89, 52.19], [-6.23, 5.76, 52.17], [-0.89, 3.93, 52.39], [-9.98, 3.58, 51.24], [-8.98, -1.88, 51.32], [-7.46, -5.93, 50.13], [-8.43, -0.41, 50.24], [-5.17, -3.99, 50.1], [-1.95, 5.16, 50.17], [-9.03, 2.52, 49.96], [-7.93, -3.03, 50.12], [-1.49, 2.38, 49.96], [-6.82, 4.23, 50.01], [-6.83, -4.38, 48.69], [-3.62, 4.83, 48.69], [-10.01, 3.59, 47.39], [-8.95, -1.94, 47.39], [-7.84, 5.32, 47.33], [-6.77, -0.22, 47.33], [-8.5, -4.73, 47.28], [-5.31, 4.49, 47.28], [-7.29, 2.71, 47.23], [-6.23, -2.82, 47.23], [-6.82, 4.22, 46.16], [-1.49, 2.37, 46.16], [-6.34, 5.72, 45.09], [-1.02, 3.88, 45.09], [-8.34, 3.94, 45.04], [-7.27, -1.6, 45.04], [-5.8, 3.11, 44.99], [-0.48, 1.26, 44.99], [-6.82, -4.38, 44.93], [-3.63, 4.84, 44.93], [-10.01, 3.6, 43.62], [-8.95, -1.93, 43.62], [-6.82, 4.21, 42.32], [-1.49, 2.36, 42.32], [-4.64, 5.93, 42.26], [-7.84, -3.29, 42.26], [-5.31, -4.12, 42.21], [-2.11, 5.11, 42.21], [-8.36, -0.36, 42.16], [-7.29, -5.9, 42.16], [-3.63, 4.83, 41.09], [-6.82, -4.39, 41.09], [-7.41, 2.65, 40.02], [-6.34, -2.89, 40.02], [-5.14, 4.55, 39.97], [-8.34, -4.67, 39.97], [-2.61, 3.72, 39.91], [-7.94, 5.57, 39.91], [-10.02, 3.61, 39.85], [-8.95, -1.93, 39.85], [-6.83, 4.21, 38.55], [-1.49, 2.35, 38.55], [-3.62, 4.8, 37.24], [-6.83, -4.41, 37.29], [-1.42, 6.54, 37.27], [-4.64, -2.69, 37.15], [-8.5, 3.84, 37.1], [-7.42, -1.72, 37.17], [-0.88, 3.92, 37.13], [-6.3, 5.76, 37.01], [-8.99, -1.91, 36.0], [-9.98, 3.56, 35.92], [-8.46, -0.42, 35.05], [-7.37, -5.93, 34.92], [-2.0, 5.16, 35.02], [-5.15, -4.0, 34.81], [-7.95, -3.07, 34.85], [-9.01, 2.47, 34.83], [-6.76, 4.13, 34.87], [-1.57, 2.45, 35.02], [-6.84, -4.34, 33.63]], "largest_force_eV_per_A": 0.074}, "notes_on_the_results": {"warnings": ["Spin–orbit coupling may close or invert GeSb₂Te₄'s gap, so its edges may be out by a few tenths of an eV.", "In the slab of Ba₂CaWO₆, the elements' potentials have shifted from the bulk's by amounts that differ by 0.38 eV, and their mean places its edges.", "Ba₂CaWO₆'s bare levels, and so the dipole, are those of its partly filled plane, and may be far from a real surface's. So may the line-up, where the crystals hardly bond.", "In r²SCAN's narrower gaps the two crystals' bands overlap, so charge that passes between them may make the offsets too small.", "The comparison with measurements had no search of the whole zone, and took every spin–orbit shift from r²SCAN, so it doesn't test how the edges of GeSb₂Te₄ are found here."]}, "run_times": ["structure search with the learned potential PET-MAD and D3 (258 atoms): 636 s on 16 vCPUs (AMD EPYC).", "r²SCAN+rVV10 potentials and edges of a bulk crystal in our DFT code, 2 runs (7 to 10 atoms): 16 to 18 s each on 16 vCPUs (Intel Xeon).", "HSE06 band edges of a bulk crystal in our DFT code, 2 runs (7 to 10 atoms): 11 to 31 s each on 16 vCPUs (AMD EPYC).", "r²SCAN+rVV10 relaxation of a slab in our DFT code, 3 runs (98 to 258 atoms): 43 to 2,893 s each on 16 vCPUs (AMD EPYC).", "r²SCAN+rVV10 single point of a slab in our DFT code, 3 runs (98 to 258 atoms): 33 to 1,301 s each on 16 vCPUs (AMD EPYC, Intel Xeon).", "HSE06 band edges of GeSb₂Te₄, at listed points and over the zone, in our DFT code (7 atoms): 35 s on 16 vCPUs (Intel Xeon).", "HSE06 band edges of GeSb₂Te₄ over the zone, without and with spin–orbit coupling, each started from r²SCAN, in our DFT code (7 atoms): 131 s on 16 vCPUs (Intel Xeon).", "HSE06 band edges of Ba₂CaWO₆, at listed points and over the zone, in our DFT code (10 atoms): 17 s on 16 vCPUs (AMD EPYC)."]}